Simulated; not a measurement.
{"formula": "Y5AlSn2", "space_group": "I4/mcm", "property": "plasma frequency and Fermi velocity", "method": {"name": "r²SCAN", "program": "The DFT code and BoltzTraP2 26.3.1", "known_error": "In our tests on 28 metals, its plasma frequencies missed the measured ones by 13% in the median and were mostly too high, most of all in the magnets Fe and FeSn, at 1.7 and 2.6 times the measured."}, "notes": ["BoltzTraP2 interpolated the bands from 851 irreducible k-points. The sums over the Fermi surface are at 300 K, without spin–orbit coupling. The plasma frequency is Drude's, unscreened. All electrons are taken to have one mean free path λ, which isn't calculated. Correlations that make electrons heavier are left out.", "These are the figures of the magnetic order that is given, and can change much with that order."], "caution": "The crystal's structure or ground state is in some doubt; see the notes after the results.", "structure": {"cell": {"a": 8.053, "c": 14.057}, "sites": [["Y", "4c", 0, 0, 0], ["Y", "16l", 0.1631, 0.6631, 0.1488], ["Al", "4a", 0, 0, 0.25], ["Sn", "8h", 0.3616, 0.8616, 0]], "relaxed_in": "r²SCAN", "starting_structure": "a guess, made by putting other elements into a known structure and scaling its cell"}, "values": {"plasma_frequency_eV": 1.81, "rms_fermi_velocity_1e5_m_per_s": 2.44, "resistivity_times_mean_free_path_1e-16_ohm_m2": 40.9, "lowest_plasma_frequency_eV": 1.65, "highest_plasma_frequency_eV": 1.88, "resistivity_times_mean_free_path_along_best_axis_1e-16_ohm_m2": 39.6, "resistivity_times_mean_free_path_along_worst_axis_1e-16_ohm_m2": 43.9, "spin_polarisation_of_current_percent": -2}, "ground_state": {"method": "r²SCAN", "program": "dft", "energy_above_hull_meV_per_atom": 97, "magnetic_order": "ferromagnetic", "kind_of_order_is_decided_in_this_method": false}, "notes_on_the_results": {"notes": ["The plasma frequency is 1.88 eV in the ab plane and 1.65 along c, with a root mean square of 1.81.", "The resistivity times λ is 39.6 × 10⁻¹⁶ Ω m² in the ab plane and 43.9 along c, with a harmonic mean of 40.9.", "The mean plasma frequency is 1.26 eV for the majority spin and 1.29 eV for the minority spin, which add in squares. In these sums the two spins have 0.17 and 0.43 states per eV and atom, with root-mean-square velocities of 3.22 and 2.06 × 10⁵ m/s. With one relaxation time, the current's spin polarisation is 2%, in favour of the minority spin.", "The remaining notes are on the crystal's structure and ground state.", "The magnetic order is undecided, since a rougher run with opposed spins, which are slight within the atomic spheres, ended near or below parallel spins and wasn't followed up. DFT often gives a metal weak moments that the real one lacks, so this one's may not be real."]}, "run_times": {"this_property": ["r²SCAN single point with band energies, 10 runs (16 atoms, 200 k-points, spin-polarised): from 50 s (bands at 27 k-points) to 4.3 min (bands at 320 k-points) on 16 vCPUs (Intel Xeon), summing to 24 min.", "BoltzTraP2, band interpolation and Boltzmann transport, 5 runs (16 atoms): from 3 s (19 bands, 27 irreducible k-points) to 12 s (20 bands, 851 irreducible k-points) on 4 vCPUs (AMD EPYC), summing to 26 s.", "Together these used 6.3 vCPU-hours."]}}